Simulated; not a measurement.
{"material": "R3m BaTiO₃(11-20) on P4₂/mnm SnO₂(100)", "family": "junctions of semiconductors and insulators", "design": {"substrate": "SnO2", "film": "BaTiO3 R3m", "fit": 1}, "method": "One abrupt interface between two stoichiometric slabs in vacuum, at 0 K, with the film strained to the substrate. Indices are on the axes of each space group's standard setting. Each crystal was relaxed beforehand in r²SCAN+rVV10 in VASP. The learned potential PET-MAD ranked its faces and endings, and with D3 chose the arrangement, and but for magnetic metals and some other magnets set the film's thinning and inner displacements and each slab's far face, which DFT holds as they are. r²SCAN+rVV10 in our DFT code (PAW, 480 eV, dipole correction) relaxed up to 6 Å on each side of the interface, and the same atoms of each slab alone, for up to three pairs of endings. The values are those of the pair with the highest work of separation less the cost of its two cuts, which is the potential's less what the bare slabs gain in DFT. Band edges are those of the unstrained bulk crystals in HSE06, plus any spin–orbit shift from r²SCAN in VASP, lined up by the atoms' potentials in each slab's middle, and followed to the interface along any field there.", "check_against_measurements": {"summary": "The valence offsets were compared with published measurements on 103 pairs, whatever face was measured, and the conduction offsets on 40, many of them derived from measured gaps. They were 0.91 and 0.93 eV off (root mean square). Half of the valence offsets were within 0.38 eV, but 19 missed by over 1 eV, and the worst by 3.9 eV. Sorted afterwards, those with a face that is said to be made neutral by a partly filled plane, or with a warning of a field, did no better than predicting no change, and those with a gap of over 6 eV were about 1.2 eV off. The work and the dipole are unchecked. About a fifth of the library was added after this comparison: most of its magnets, ordered alloys and semimetals, every crystal of over 24 atoms, and those with Pr, Nd or a noble gas.", "properties": {"valence offset": {"bar": "missed, with a mean error in a change of 0.92 eV, against a bar of 0.35 and 1.76 for predicting no change", "least_change_taken_as_resolved": "0.95 eV"}, "conduction offset": {"bar": "missed, with a mean error in a change of 0.70 eV, against a bar of 0.35 and 1.42 for predicting no change", "least_change_taken_as_resolved": "0.95 eV"}}}, "warnings": ["Nothing tests how far the two crystals would react in time, or whether this interface could be grown. Other faces, endings or oxygen contents can give very different values."], "caution": "Some of these results are doubtful; see the notes after them.", "substrate": {"formula": "SnO2", "space_group": "P4_2/mnm", "lattice_lengths_A": [4.752, 4.752, 3.205], "face": "(100)", "cells_in_the_ending": 1, "outer_planes_before_relaxing": "O, Sn at 0.9 Å, O at 1.8 Å, O at 2.4 Å", "on_the_relaxed_bare_face": "each element's outermost atom lies at a depth of 0.0 Å for O and 1.0 Å for Sn", "hse06_gap_eV": 2.85, "r2scan_rvv10_gap_without_spin_orbit_coupling_eV": 1.75, "spin_orbit_coupling_included": true, "bare_ionisation_energy_eV": 9.28, "bare_electron_affinity_eV": 6.43}, "film": {"formula": "BaTiO3", "space_group": "R3m", "lattice_lengths_A": [5.654, 5.654, 6.944], "face": "(11-20)", "cells_in_the_ending": 1, "outer_planes_before_relaxing": "O, BaTiO at 1.4 Å, O₂ at 2.8 Å (the cut goes through a plane of O₂, and leaves it partly filled, with O)", "on_the_relaxed_bare_face": "each element's outermost atom lies at a depth of 0.0 Å for O, 1.1 Å for Ba and 1.2 Å for Ti", "note": "The lattice lengths are the unstrained crystal's, and the bare levels the strained film's.", "hse06_gap_eV": 3.67, "r2scan_rvv10_gap_without_spin_orbit_coupling_eV": 2.6, "spin_orbit_coupling_included": true, "bare_ionisation_energy_eV": 7.03, "bare_electron_affinity_eV": 3.37}, "fit": "2 cells of BaTiO₃(11-20) on 3 of SnO₂(100), with [1-102] along [01-1], in 45.7 Å² and 142 atoms; the film is strained by +2.6% and −1.8% in the plane and +0.3% along its normal", "values": {"valence_offset_eV": 0.46, "conduction_offset_eV": 1.27, "work_of_separation_J_per_m2": 1.5, "shortest_distance_across_A": 2.01, "interface_dipole_eV": -1.79, "alignment": "staggered (type II), with the lower conduction edge in SnO₂ and the higher valence edge in BaTiO₃"}, "standard_errors": {}, "definitions": {"valence_offset_eV": "The film's valence edge less the substrate's.", "conduction_offset_eV": "The film's conduction edge less the substrate's.", "work_of_separation_J_per_m2": "The energy to part the interface into two relaxed slabs, with the film still strained.", "shortest_distance_across_A": "The shortest distance between an atom of the substrate and one of the film.", "interface_dipole_eV": "How far joining raises the film's levels against the substrate's, from where a common vacuum level puts them."}, "search": ["the learned potential PET-MAD, with D3's dispersion, relaxed 32 placings, and has a work of separation of 1.47 J/m² for this one", "SnO₂ ends, before relaxing and in one cell of its face, in O, Sn at 0.9 Å, O at 1.8 Å, O at 2.4 Å", "BaTiO₃ ends, before relaxing and in one cell of its face, in O, BaTiO at 1.4 Å, O₂ at 2.8 Å (the cut goes through a plane of O₂, and leaves it partly filled, with O)"], "other_endings": [], "bonding": "shortest distance across 2.01 Å (O–Sn, the film's atom first); contacts within 1.17 times their covalent radii and 0.7 Å of both atoms' shortest: O–Sn 4.4 per nm² at 2.01–2.05 Å, Ti–O 4.4 per nm² at 2.10–2.53 Å, Ba–O 6.6 per nm² at 2.58–3.11 Å", "structure": {"cell_A": [[3.205, 4.752, 0.0], [-6.41, 4.752, 0.0], [0.0, 0.0, 51.84]], "symbols": "O Sn O O Sn O O Sn O O Sn O O Sn O O Sn O O Sn O O Sn O O Sn O O Sn O O Sn O O Sn O O Sn O O Sn O O Sn O O Sn O O Sn O O Sn O O Sn O O Sn O O Sn O O Sn O O Sn O O Sn O O Ba Ti O O O Ba Ti O O O Ba Ti O O O Ba Ti O O O Ba Ti O O O Ba Ti O O O Ba Ti O O O Ba Ti O O O Ba Ti O O O Ba Ti O O O Ba Ti O O O Ba Ti O O O Ba Ti O O O Ba Ti O O", "substrate_atoms": 72, "positions_from_the_learned_potential_A": [[-3.21, 6.48, 6.5], [-1.6, 7.07, 7.54], [-3.2, 8.18, 8.4], [-1.6, 5.72, 9.05], [-3.21, 4.76, 9.94], [-4.81, 3.82, 10.85], [-3.2, 6.2, 11.4], [-1.6, 7.13, 12.31], [-3.2, 8.05, 13.23], [-1.6, 5.68, 13.76], [-3.2, 4.75, 14.69], [-4.81, 3.83, 15.61], [-3.2, 6.2, 16.14], [-1.6, 7.13, 17.06], [-3.2, 8.05, 17.99], [-1.6, 5.68, 18.51], [-3.2, 4.75, 19.44], [-4.8, 3.83, 20.37], [-3.18, 6.19, 20.89], [-1.57, 7.11, 21.82], [-3.18, 8.01, 22.65], [-1.56, 5.71, 23.41], [-3.22, 4.88, 24.35], [-5.01, 4.47, 25.47], [-0.0, 1.73, 6.5], [-4.81, 7.07, 7.54], [0.0, 3.43, 8.4], [-4.81, 5.72, 9.05], [-0.0, 0.01, 9.94], [1.6, 3.82, 10.85], [0.0, 1.45, 11.4], [1.6, 2.38, 12.31], [0.0, 3.3, 13.23], [-4.81, 5.68, 13.76], [0.0, 0.0, 14.69], [1.6, 3.83, 15.61], [-0.0, 1.45, 16.14], [1.6, 2.38, 17.06], [0.0, 3.3, 17.99], [-4.81, 5.68, 18.51], [0.0, 0.0, 19.44], [1.6, 3.82, 20.35], [-0.04, 1.43, 20.93], [-4.81, 7.1, 21.74], [0.02, 3.32, 22.7], [-4.79, 5.71, 23.22], [-3.2, 9.49, 23.97], [1.73, 3.87, 24.95], [-0.0, 6.48, 6.5], [-1.6, 2.32, 7.54], [-3.2, 3.43, 8.4], [1.6, 5.72, 9.05], [-0.0, 4.76, 9.94], [-1.6, 3.82, 10.85], [0.0, 6.2, 11.4], [-1.6, 2.38, 12.31], [-3.2, 3.3, 13.23], [1.6, 5.68, 13.76], [-0.0, 4.75, 14.69], [-1.6, 3.83, 15.61], [0.0, 6.2, 16.14], [-1.6, 2.38, 17.06], [-3.2, 3.3, 17.99], [1.6, 5.68, 18.51], [-0.0, 4.75, 19.44], [-1.6, 3.85, 20.38], [0.02, 6.2, 20.93], [-1.64, 2.44, 21.86], [-3.26, 3.38, 22.81], [1.57, 5.82, 23.35], [0.0, 4.64, 24.23], [-1.77, 3.64, 25.21], [-0.26, 4.85, 45.34], [-1.08, 7.22, 44.28], [-1.0, 3.89, 44.1], [-2.77, 4.71, 44.18], [-0.32, 4.78, 42.68], [-1.96, 2.33, 42.81], [-2.72, 4.88, 41.31], [0.5, 6.18, 41.37], [-1.09, 7.16, 41.36], [-1.92, 2.4, 39.95], [-0.32, 4.78, 39.91], [-1.11, 7.26, 38.51], [-1.11, 3.79, 38.51], [-2.68, 4.77, 38.51], [-0.32, 4.78, 37.11], [-1.92, 2.4, 37.07], [-2.71, 4.89, 35.67], [0.49, 6.16, 35.67], [-1.08, 7.15, 35.67], [-1.92, 2.4, 34.28], [-0.32, 4.78, 34.24], [-1.11, 7.26, 32.84], [-1.11, 3.79, 32.84], [-2.68, 4.77, 32.84], [-0.32, 4.77, 31.49], [-1.92, 2.4, 31.39], [-2.69, 4.89, 30.04], [0.49, 6.17, 29.95], [-1.11, 7.17, 29.99], [-1.91, 2.34, 28.57], [-0.29, 4.76, 28.67], [-1.16, 7.32, 27.12], [-1.12, 3.92, 27.14], [-2.7, 4.68, 27.46], [-0.16, 5.27, 26.15], [-3.46, 7.23, 45.34], [2.13, 4.85, 44.28], [-4.21, 6.27, 44.1], [0.44, 2.33, 44.18], [-3.53, 7.16, 42.68], [-5.16, 4.7, 42.81], [0.49, 2.51, 41.31], [-2.7, 8.56, 41.37], [2.12, 4.78, 41.36], [-5.12, 4.78, 39.95], [-3.52, 7.15, 39.91], [2.1, 4.89, 38.51], [-4.32, 6.16, 38.51], [0.52, 2.4, 38.51], [-3.52, 7.15, 37.11], [-5.13, 4.78, 37.07], [0.5, 2.51, 35.67], [-2.71, 8.54, 35.67], [2.12, 4.77, 35.67], [-5.12, 4.78, 34.28], [-3.52, 7.15, 34.24], [2.1, 4.89, 32.84], [-4.32, 6.16, 32.84], [0.52, 2.4, 32.84], [-3.52, 7.14, 31.45], [-5.11, 4.77, 31.41], [0.49, 2.53, 29.99], [-2.68, 8.56, 30.02], [2.14, 4.76, 30.05], [-5.13, 4.81, 28.61], [-3.54, 7.21, 28.46], [2.12, 4.87, 27.26], [-4.34, 6.14, 27.17], [0.48, 2.36, 27.07], [-3.29, 6.43, 25.72]], "relaxed_positions_A": [[-3.21, 6.48, 6.5], [-1.6, 7.07, 7.54], [-3.2, 8.18, 8.4], [-1.6, 5.72, 9.05], [-3.21, 4.76, 9.94], [-4.81, 3.82, 10.85], [-3.2, 6.2, 11.4], [-1.6, 7.13, 12.31], [-3.2, 8.05, 13.23], [-1.6, 5.68, 13.76], [-3.2, 4.75, 14.69], [-4.81, 3.83, 15.61], [-3.2, 6.2, 16.14], [-1.6, 7.13, 17.06], [-3.2, 8.05, 17.99], [-1.6, 5.68, 18.51], [-3.2, 4.75, 19.44], [-4.8, 3.82, 20.35], [-3.18, 6.19, 20.88], [-1.57, 7.1, 21.82], [-3.18, 8.02, 22.63], [-1.56, 5.71, 23.39], [-3.22, 4.88, 24.35], [-5.01, 4.44, 25.44], [-0.0, 1.73, 6.5], [-4.81, 7.07, 7.54], [0.0, 3.43, 8.4], [-4.81, 5.72, 9.05], [-0.0, 0.01, 9.94], [1.6, 3.82, 10.85], [0.0, 1.45, 11.4], [1.6, 2.38, 12.31], [0.0, 3.3, 13.23], [-4.81, 5.68, 13.76], [0.0, 0.0, 14.69], [1.6, 3.83, 15.61], [0.0, 1.45, 16.14], [1.6, 2.38, 17.06], [0.0, 3.3, 17.99], [-4.81, 5.68, 18.51], [0.0, 0.0, 19.44], [1.6, 3.81, 20.33], [-0.04, 1.44, 20.91], [-4.82, 7.1, 21.75], [0.02, 3.33, 22.68], [-4.8, 5.7, 23.21], [-3.21, 9.48, 23.97], [1.72, 3.85, 24.93], [-0.0, 6.48, 6.5], [-1.6, 2.32, 7.54], [-3.2, 3.43, 8.4], [1.6, 5.72, 9.05], [-0.0, 4.76, 9.94], [-1.6, 3.82, 10.85], [0.0, 6.2, 11.4], [-1.6, 2.38, 12.31], [-3.2, 3.3, 13.23], [1.6, 5.68, 13.76], [0.0, 4.75, 14.69], [-1.6, 3.83, 15.61], [0.0, 6.2, 16.14], [-1.6, 2.38, 17.06], [-3.2, 3.3, 17.99], [1.6, 5.68, 18.51], [0.0, 4.75, 19.44], [-1.6, 3.84, 20.37], [0.02, 6.2, 20.91], [-1.64, 2.45, 21.86], [-3.26, 3.38, 22.8], [1.58, 5.82, 23.34], [-0.0, 4.63, 24.24], [-1.76, 3.64, 25.18], [-0.24, 4.88, 45.33], [-1.06, 7.25, 44.28], [-0.99, 3.92, 44.1], [-2.75, 4.73, 44.18], [-0.31, 4.81, 42.68], [-1.94, 2.35, 42.81], [-2.71, 4.91, 41.31], [0.51, 6.2, 41.36], [-1.07, 7.18, 41.36], [-1.91, 2.43, 39.94], [-0.31, 4.8, 39.9], [-1.09, 7.29, 38.5], [-1.1, 3.81, 38.5], [-2.67, 4.8, 38.5], [-0.3, 4.8, 37.11], [-1.91, 2.43, 37.07], [-2.7, 4.91, 35.67], [0.5, 6.19, 35.67], [-1.07, 7.18, 35.67], [-1.91, 2.43, 34.27], [-0.31, 4.8, 34.23], [-1.09, 7.29, 32.83], [-1.1, 3.81, 32.83], [-2.67, 4.8, 32.83], [-0.31, 4.79, 31.46], [-1.91, 2.42, 31.37], [-2.68, 4.91, 30.03], [0.5, 6.19, 29.96], [-1.1, 7.19, 29.98], [-1.9, 2.34, 28.56], [-0.29, 4.76, 28.65], [-1.16, 7.31, 27.13], [-1.12, 3.9, 27.16], [-2.7, 4.67, 27.44], [-0.15, 5.27, 26.14], [-3.45, 7.26, 45.33], [2.14, 4.87, 44.28], [-4.2, 6.3, 44.1], [0.45, 2.36, 44.18], [-3.51, 7.18, 42.68], [-5.15, 4.73, 42.81], [0.5, 2.53, 41.31], [-2.69, 8.58, 41.36], [2.13, 4.81, 41.36], [-5.11, 4.8, 39.94], [-3.51, 7.18, 39.9], [2.11, 4.91, 38.5], [-4.3, 6.19, 38.5], [0.53, 2.42, 38.5], [-3.51, 7.18, 37.11], [-5.11, 4.8, 37.07], [0.51, 2.54, 35.67], [-2.7, 8.57, 35.67], [2.14, 4.8, 35.67], [-5.11, 4.8, 34.27], [-3.51, 7.18, 34.23], [2.11, 4.91, 32.83], [-4.3, 6.19, 32.83], [0.53, 2.42, 32.83], [-3.51, 7.17, 31.43], [-5.11, 4.79, 31.4], [0.49, 2.54, 29.99], [-2.68, 8.57, 30.03], [2.14, 4.77, 30.04], [-5.13, 4.82, 28.6], [-3.54, 7.21, 28.45], [2.12, 4.87, 27.27], [-4.34, 6.13, 27.19], [0.48, 2.36, 27.06], [-3.3, 6.42, 25.71]], "largest_force_eV_per_A": 0.048}, "notes_on_the_results": {"warnings": ["BaTiO₃'s bare levels, and so the dipole, are those of its partly filled plane, and may be far from a real surface's. So may the line-up, where the crystals hardly bond."]}, "run_times": ["structure search with the learned potential PET-MAD and D3 (142 atoms): 348 s on 16 vCPUs (AMD EPYC).", "r²SCAN+rVV10 potentials and edges of a bulk crystal in our DFT code, 2 runs (5 to 6 atoms): 6 to 8 s each on 16 vCPUs (Intel Xeon).", "HSE06 band edges of a bulk crystal in our DFT code, 2 runs (5 to 6 atoms): 5 to 6 s each on 16 vCPUs (AMD EPYC).", "r²SCAN+rVV10 relaxation of a slab in our DFT code, 3 runs (70 to 142 atoms): 56 to 518 s each on 16 vCPUs (AMD EPYC).", "r²SCAN+rVV10 single point of a slab in our DFT code, 3 runs (70 to 142 atoms): 36 to 157 s each on 16 vCPUs (AMD EPYC)."]}